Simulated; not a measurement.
{"formula": "La2Si2O7", "space_group": "P1", "property": "surface energy and band edges", "of": {"face": "(0 0 1)", "terminations": ["O, with LaO at 0.71 Å beneath it as cut", "O, with O at 0.23 Å and La2SiO2 at 0.97 Å beneath it as cut"]}, "method": {"name": "r²SCAN on a slab", "program": "dft"}, "notes": ["The slab's two sides differ, so its energy and stress are their means, and any pair of numbers is in the order of the terminations.", "The slab is bare and stoichiometric. A learned potential (PET-OMat) chose its cut.", "The remaining notes are on the crystal's structure and ground state.", "The gap in r²SCAN is typically 20 to 30% too narrow, by our tests."], "caution": "Some of these results are doubtful; see the notes after them.", "structure": {"cell": {"a": 6.768, "b": 6.952, "c": 6.988, "alpha": 63.68, "beta": 88.03, "gamma": 88.82}, "sites": [["La", "1a", 0, 0, 0], ["La", "1a", 0.0624, 0.5271, 0.481], ["La", "1a", 0.3081, 0.003, 0.4921], ["La", "1a", 0.5745, 0.4412, 0.8538], ["Si", "1a", 0.1111, 0.4818, 0.9661], ["Si", "1a", 0.4614, 0.8725, 0.0539], ["Si", "1a", 0.5766, 0.4371, 0.3561], ["Si", "1a", 0.8082, 0.0183, 0.497], ["O", "1a", 0.0267, 0.6077, 0.0987], ["O", "1a", 0.2397, 0.6227, 0.7421], ["O", "1a", 0.2565, 0.2794, 0.0967], ["O", "1a", 0.3138, 0.9631, 0.857], ["O", "1a", 0.3205, 0.8202, 0.2652], ["O", "1a", 0.3667, 0.3552, 0.4779], ["O", "1a", 0.5556, 0.6257, 0.107], ["O", "1a", 0.6385, 0.0407, 0.01], ["O", "1a", 0.6437, 0.8488, 0.6441], ["O", "1a", 0.6755, 0.2317, 0.3233], ["O", "1a", 0.7085, 0.5079, 0.4982], ["O", "1a", 0.9316, 0.3906, 0.874], ["O", "1a", 0.9541, 0.9165, 0.3747], ["O", "1a", 0.9636, 0.1155, 0.6073]], "relaxed_in": "r²SCAN", "starting_structure": "a guess, made by putting other elements into another crystal's structure, and relaxing or resizing it with learned potentials", "slab": {"atoms": 66, "thickness_A": 18.8, "surface_cell": {"a": 6.77, "b": 6.95, "gamma": 88.8}}}, "values": {"mean_surface_energy_J_per_m2": null, "ionisation_energy_eV": null, "electron_affinity_eV": null}, "ground_state": {"method": "r²SCAN", "program": "dft", "energy_above_hull_meV_per_atom": 18, "magnetic_order": "none"}, "notes_on_the_results": {"notes": ["As cut, the slab has an electric field inside, from a polar cut or from charge that passes between its sides, and it wasn't relaxed. Another termination of this face needn't have one. Such a field tilts a slab's levels, and makes its energy depend on its thickness. So its figures are unreliable, and none is given as a value.", "The cut breaks 14.9 La–O (2.44 to 2.60 Å) bonds per nm², besides 2.1 La–O (3.30 Å) contacts, for the two new faces together.", "The remaining notes are on the crystal's structure and ground state.", "The crystal lies 18 meV per atom above another structure of this formula, in space group P4_1."], "on_the_method": {"known_error": "None applies, since it gives no value."}}, "run_times": {"this_property": ["The learned potential PET-OMat, first guess at the structure, which DFT may not use (22 atoms): 14 s on 4 vCPUs (Intel Xeon).", "The learned potential PET-OMat, screening and relaxations of candidate slabs, 6 runs (at most 128 atoms): from 2.4 min (1 face) to 8.4 min (13 faces) on 16 vCPUs (AMD EPYC), summing to 27 min.", "r²SCAN single point, 19 runs: from 9 s (22 atoms, 54 k-points) to 8.1 min (132 atoms, 32 k-points, cell with vacuum) on 16 vCPUs, summing to 44 min.", "r²SCAN single point, 5 runs (22 atoms): from 23 s to 26 s (both of those: 36 k-points) on 4 vCPUs (AMD EPYC), summing to 2.0 min.", "r²SCAN single point with band energies (22 atoms, 3×3×3 k-mesh, bands at 1 k-point): 20 s on 4 vCPUs (AMD EPYC).", "HSE06 single point with band energies (22 atoms, 3×3×3 k-mesh, bands at 2 k-points): 38 s on 16 vCPUs (AMD EPYC).", "Together these used 19 vCPU-hours.", "These runs were for 7 cuts of its faces together."]}}